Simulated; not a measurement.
{"series": "On BaF₂(111), one Ba atom takes one CO after another", "what_changes": "their number", "about": "These values are gathered from the members' own records, and the series may have further members that aren't given here. A pair of members is compared in the methods that have both. The methods disagree on it if two put it in opposite orders, each by more than any stated margin, and it's otherwise too close to tell if one is within that margin. Signs are counted likewise. A percentage is null where the mean size is within the margin. Agreement between methods doesn't show that they're right.", "quantities": [{"quantity": "the energy to take up the last ligand, in eV", "methods_and_checks": ["A model of a step in thermal atomic layer etching. Materials and reagents are varied systematically, so this pair needn't be a known or workable etch. Each value is the energy of its equation's right side less the left, so a large positive one is a very unfavourable step. What isn't in square brackets is a gas. Each gas is the one written molecule, though some would condense or form dimers, as those of Al and Ga do strongly. Plane-wave PAW DFT, with no zero-point terms. Learned potentials proposed the structures, r²SCAN+rVV10 converged them, and any other method is a single point on those. RPBE has no dispersion term, so can put a state that dispersion binds, as it does a large adsorbed molecule, far too high. This sort of step hasn't been checked against measurements on surfaces. With two or more ligands on the atom, one search alone can miss a far lower form. "], "members": [{"member": "1", "note": "[surface] + CO → [Ba with 1 CO].", "r²SCAN+rVV10": -0.19, "HSE06-D3(BJ)": -0.21, "rev-vdW-DF2": -0.16, "RPBE": -0.01, "ωB97M-V": -0.17}, {"member": "2", "note": "[Ba with 1 CO] + CO → [Ba with 2 CO].", "r²SCAN+rVV10": -0.18, "HSE06-D3(BJ)": -0.13, "rev-vdW-DF2": -0.1, "RPBE": 0.25, "ωB97M-V": -0.15}], "agreement": {"margin": 0.03, "all methods but RPBE": {"on_each_member's_sign": {"agree": 2, "disagree": 0}, "on_each_pair's_order": {"agree": 0, "disagree": 0, "too_close_to_tell": 1}}, "all methods": {"on_each_member's_sign": {"agree": 0, "disagree": 1, "too_close_to_tell": 1}, "on_each_pair's_order": {"agree": 0, "disagree": 0, "too_close_to_tell": 1}}, "HSE06-D3(BJ) against r²SCAN+rVV10": {"on_each_member's_sign": {"agree": 2, "disagree": 0}, "on_each_pair's_order": {"agree": 0, "disagree": 0, "too_close_to_tell": 1}, "mean_difference": 0.015, "mean_absolute_difference_as_percent_of_the_mean_size": 18.9, "mean_absolute_difference_in_changes_between_members_as_percent_of_their_mean_size": null}, "rev-vdW-DF2 against r²SCAN+rVV10": {"on_each_member's_sign": {"agree": 2, "disagree": 0}, "on_each_pair's_order": {"agree": 0, "disagree": 0, "too_close_to_tell": 1}, "mean_difference": 0.055, "mean_absolute_difference_as_percent_of_the_mean_size": 29.7, "mean_absolute_difference_in_changes_between_members_as_percent_of_their_mean_size": null}, "ωB97M-V against r²SCAN+rVV10": {"on_each_member's_sign": {"agree": 2, "disagree": 0}, "on_each_pair's_order": {"agree": 0, "disagree": 0, "too_close_to_tell": 1}, "mean_difference": 0.025, "mean_absolute_difference_as_percent_of_the_mean_size": 13.5, "mean_absolute_difference_in_changes_between_members_as_percent_of_their_mean_size": null}, "RPBE against r²SCAN+rVV10": {"on_each_member's_sign": {"agree": 0, "disagree": 1, "too_close_to_tell": 1}, "on_each_pair's_order": {"agree": 0, "disagree": 0, "too_close_to_tell": 1}, "mean_difference": 0.305, "mean_absolute_difference_as_percent_of_the_mean_size": 164.9, "mean_absolute_difference_in_changes_between_members_as_percent_of_their_mean_size": null}}}, {"quantity": "the energy for the atom to leave with its ligands, in eV", "methods_and_checks": ["A model of a step in thermal atomic layer etching. Materials and reagents are varied systematically, so this pair needn't be a known or workable etch. Each value is the energy of its equation's right side less the left, so a large positive one is a very unfavourable step. What isn't in square brackets is a gas. Each gas is the one written molecule, though some would condense or form dimers, as those of Al and Ga do strongly. Plane-wave PAW DFT, with no zero-point terms. Learned potentials proposed the structures, r²SCAN+rVV10 converged them, and any other method is a single point on those. RPBE has no dispersion term, so can put a state that dispersion binds, as it does a large adsorbed molecule, far too high. This sort of step hasn't been checked against measurements on surfaces. With two or more ligands on the atom, one search alone can miss a far lower form. "], "members": [{"member": "1", "note": "[Ba with 1 CO] → [vacancy] + BaF₂(CO).", "r²SCAN+rVV10": 5.91, "HSE06-D3(BJ)": 5.86, "rev-vdW-DF2": 5.43, "RPBE": 4.17, "ωB97M-V": 6.14}, {"member": "2", "note": "[Ba with 2 CO] → [vacancy] + BaF₂(CO)₂.", "r²SCAN+rVV10": 5.84, "HSE06-D3(BJ)": 5.77, "rev-vdW-DF2": 5.31, "RPBE": 3.81, "ωB97M-V": 6.09}], "agreement": {"margin": 0.03, "all methods but RPBE": {"on_each_member's_sign": {"agree": 2, "disagree": 0}, "on_each_pair's_order": {"agree": 1, "disagree": 0}}, "all methods": {"on_each_member's_sign": {"agree": 2, "disagree": 0}, "on_each_pair's_order": {"agree": 1, "disagree": 0}}, "HSE06-D3(BJ) against r²SCAN+rVV10": {"on_each_member's_sign": {"agree": 2, "disagree": 0}, "on_each_pair's_order": {"agree": 1, "disagree": 0}, "mean_difference": -0.06, "mean_absolute_difference_as_percent_of_the_mean_size": 1.0, "mean_absolute_difference_in_changes_between_members_as_percent_of_their_mean_size": 28.6}, "rev-vdW-DF2 against r²SCAN+rVV10": {"on_each_member's_sign": {"agree": 2, "disagree": 0}, "on_each_pair's_order": {"agree": 1, "disagree": 0}, "mean_difference": -0.505, "mean_absolute_difference_as_percent_of_the_mean_size": 8.6, "mean_absolute_difference_in_changes_between_members_as_percent_of_their_mean_size": 71.4}, "ωB97M-V against r²SCAN+rVV10": {"on_each_member's_sign": {"agree": 2, "disagree": 0}, "on_each_pair's_order": {"agree": 1, "disagree": 0}, "mean_difference": 0.24, "mean_absolute_difference_as_percent_of_the_mean_size": 4.1, "mean_absolute_difference_in_changes_between_members_as_percent_of_their_mean_size": 28.6}, "RPBE against r²SCAN+rVV10": {"on_each_member's_sign": {"agree": 2, "disagree": 0}, "on_each_pair's_order": {"agree": 1, "disagree": 0}, "mean_difference": -1.89, "mean_absolute_difference_as_percent_of_the_mean_size": 32.1, "mean_absolute_difference_in_changes_between_members_as_percent_of_their_mean_size": 414.3}}}, {"quantity": "the energy of the whole removal from this site, in eV", "methods_and_checks": ["A model of a step in thermal atomic layer etching. Materials and reagents are varied systematically, so this pair needn't be a known or workable etch. Each value is the energy of its equation's right side less the left, so a large positive one is a very unfavourable step. What isn't in square brackets is a gas. Each gas is the one written molecule, though some would condense or form dimers, as those of Al and Ga do strongly. Plane-wave PAW DFT, with no zero-point terms. Learned potentials proposed the structures, r²SCAN+rVV10 converged them, and any other method is a single point on those. RPBE has no dispersion term, so can put a state that dispersion binds, as it does a large adsorbed molecule, far too high. This sort of step hasn't been checked against measurements on surfaces. With two or more ligands on the atom, one search alone can miss a far lower form. "], "members": [{"member": "1", "note": "[surface] + CO → [vacancy] + BaF₂(CO).", "r²SCAN+rVV10": 5.73, "HSE06-D3(BJ)": 5.65, "rev-vdW-DF2": 5.26, "RPBE": 4.17, "ωB97M-V": 5.97}, {"member": "2", "note": "[surface] + 2 CO → [vacancy] + BaF₂(CO)₂.", "r²SCAN+rVV10": 5.47, "HSE06-D3(BJ)": 5.44, "rev-vdW-DF2": 5.05, "RPBE": 4.06, "ωB97M-V": 5.76}], "agreement": {"margin": 0.03, "all methods but RPBE": {"on_each_member's_sign": {"agree": 2, "disagree": 0}, "on_each_pair's_order": {"agree": 1, "disagree": 0}}, "all methods": {"on_each_member's_sign": {"agree": 2, "disagree": 0}, "on_each_pair's_order": {"agree": 1, "disagree": 0}}, "HSE06-D3(BJ) against r²SCAN+rVV10": {"on_each_member's_sign": {"agree": 2, "disagree": 0}, "on_each_pair's_order": {"agree": 1, "disagree": 0}, "mean_difference": -0.055, "mean_absolute_difference_as_percent_of_the_mean_size": 1.0, "mean_absolute_difference_in_changes_between_members_as_percent_of_their_mean_size": 19.2}, "rev-vdW-DF2 against r²SCAN+rVV10": {"on_each_member's_sign": {"agree": 2, "disagree": 0}, "on_each_pair's_order": {"agree": 1, "disagree": 0}, "mean_difference": -0.445, "mean_absolute_difference_as_percent_of_the_mean_size": 7.9, "mean_absolute_difference_in_changes_between_members_as_percent_of_their_mean_size": 19.2}, "ωB97M-V against r²SCAN+rVV10": {"on_each_member's_sign": {"agree": 2, "disagree": 0}, "on_each_pair's_order": {"agree": 1, "disagree": 0}, "mean_difference": 0.265, "mean_absolute_difference_as_percent_of_the_mean_size": 4.7, "mean_absolute_difference_in_changes_between_members_as_percent_of_their_mean_size": 19.2}, "RPBE against r²SCAN+rVV10": {"on_each_member's_sign": {"agree": 2, "disagree": 0}, "on_each_pair's_order": {"agree": 1, "disagree": 0}, "mean_difference": -1.49, "mean_absolute_difference_as_percent_of_the_mean_size": 26.5, "mean_absolute_difference_in_changes_between_members_as_percent_of_their_mean_size": 57.7}}}, {"quantity": "the energy of the whole removal from the bulk crystal, in eV", "methods_and_checks": ["A model of a step in thermal atomic layer etching. Materials and reagents are varied systematically, so this pair needn't be a known or workable etch. Each value is the energy of its equation's right side less the left, so a large positive one is a very unfavourable step. What isn't in square brackets is a gas. Each gas is the one written molecule, though some would condense or form dimers, as those of Al and Ga do strongly. Plane-wave PAW DFT, with no zero-point terms. Learned potentials proposed the structures, r²SCAN+rVV10 converged them, and any other method is a single point on those. RPBE has no dispersion term, so can put a state that dispersion binds, as it does a large adsorbed molecule, far too high. This sort of step hasn't been checked against measurements on surfaces. With two or more ligands on the atom, one search alone can miss a far lower form. "], "members": [{"member": "1", "note": "[Ba's share of the crystal] + CO → BaF₂(CO).", "r²SCAN+rVV10": 3.78, "HSE06-D3(BJ)": 3.8, "rev-vdW-DF2": 3.45, "RPBE": 2.66, "ωB97M-V": 3.93}, {"member": "2", "note": "[Ba's share of the crystal] + 2 CO → BaF₂(CO)₂.", "r²SCAN+rVV10": 3.53, "HSE06-D3(BJ)": 3.59, "rev-vdW-DF2": 3.23, "RPBE": 2.55, "ωB97M-V": 3.72}], "agreement": {"margin": 0.03, "all methods but RPBE": {"on_each_member's_sign": {"agree": 2, "disagree": 0}, "on_each_pair's_order": {"agree": 1, "disagree": 0}}, "all methods": {"on_each_member's_sign": {"agree": 2, "disagree": 0}, "on_each_pair's_order": {"agree": 1, "disagree": 0}}, "HSE06-D3(BJ) against r²SCAN+rVV10": {"on_each_member's_sign": {"agree": 2, "disagree": 0}, "on_each_pair's_order": {"agree": 1, "disagree": 0}, "mean_difference": 0.04, "mean_absolute_difference_as_percent_of_the_mean_size": 1.1, "mean_absolute_difference_in_changes_between_members_as_percent_of_their_mean_size": 16.0}, "rev-vdW-DF2 against r²SCAN+rVV10": {"on_each_member's_sign": {"agree": 2, "disagree": 0}, "on_each_pair's_order": {"agree": 1, "disagree": 0}, "mean_difference": -0.315, "mean_absolute_difference_as_percent_of_the_mean_size": 8.6, "mean_absolute_difference_in_changes_between_members_as_percent_of_their_mean_size": 12.0}, "ωB97M-V against r²SCAN+rVV10": {"on_each_member's_sign": {"agree": 2, "disagree": 0}, "on_each_pair's_order": {"agree": 1, "disagree": 0}, "mean_difference": 0.17, "mean_absolute_difference_as_percent_of_the_mean_size": 4.7, "mean_absolute_difference_in_changes_between_members_as_percent_of_their_mean_size": 16.0}, "RPBE against r²SCAN+rVV10": {"on_each_member's_sign": {"agree": 2, "disagree": 0}, "on_each_pair's_order": {"agree": 1, "disagree": 0}, "mean_difference": -1.05, "mean_absolute_difference_as_percent_of_the_mean_size": 28.7, "mean_absolute_difference_in_changes_between_members_as_percent_of_their_mean_size": 56.0}}}]}